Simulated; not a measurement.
{"what": "the Zr 3d XPS line, atom by atom", "series": ["the Zr 3d line in this stack, by the atom's bonds and depth, with typical atoms of the commonest and the most unlike bondings", "the core lines of orthorhombic Hf₀.₅Zr₀.₅O₂(100) on amorphous Al₂O₃ and of stacks of the same bonding, by the share of Zr among Hf and Zr"], "stack": "orthorhombic Hf₀.₅Zr₀.₅O₂(100) on amorphous Al₂O₃", "model": "The clean cell has 285 atoms and is 11.3 × 11.3 Å in the plane. It repeats 13 Å of orthorhombic Hf₀.₅Zr₀.₅O₂ and 11 Å of amorphous Al₂O₃, with no vacuum. The periodic stack has 13 Å of orthorhombic Hf₀.₅Zr₀.₅O₂(100), at its own lattice, and 11 Å of amorphous Al₂O₃, with two abrupt interfaces and no hydrogen. The crystal's longest axis is normal to the interfaces, so it is polarised along them, and not across them. The glass was melted and quenched between the crystal's faces, with springs to keep the crystal whole, on the learned potential NEP89, and then annealed on the learned potential PET-MAD, while a restraint kept the layers from polarising along the normal. This one was chosen from 8 that r²SCAN relaxed, by their energies, gaps, built-in fields and odd coordinations. It was made with Hf, of which Zr then replaced half, in an ordered pattern. r²SCAN aged it by keeping whichever of 322 local disturbances lowered it, and relaxed its atoms and its period. The disorder of so small a cell leaves a built-in field of about 0.3 V/nm in the orthorhombic Hf₀.₅Zr₀.₅O₂, in r²SCAN. It is one model of many possible local structures.", "method": "XPS binding energies by ΔSCF in VASP 6.6.1, with plane waves to 420 eV and PAW potentials, in the screened hybrid HSE06, the meta-GGA r²SCAN and the GGA PBEsol, each self-consistent. A binding energy is the total energy with one core electron taken from one atom, less the ground state's, with the atoms held. The valence electrons relax about the hole. The hole is spherical and has no spin, and the other core electrons are frozen, so there are no multiplets, spin–orbit splittings, satellites or widths. The structures were relaxed beforehand in our DFT code's HSE06. The runs have the one k-point (¼, ¼, ¼). The electron leaves the cell, and the hole's periodic images are removed by this study's own solution of Komsa and Pasquarello's model, with the layers' calculated optical permittivities. That leaves a lone hole at its nearest interface, with the thick layer on each side going on for ever, and with any layer of under 8.5 Å between them as it is. No layer has free carriers. The PAW files are Al_GW, Hf_sv_GW, O and Zr_sv. VASP's warning from BRMIX comes once, as a charged cell's run starts from neutral atoms' densities, and is harmless there. Where mixing didn't settle, a run went on by direct minimisation, and any error from FEXCP is that first try's.", "known_errors": "Against measurements, this study's HSE06 values (r²SCAN's at metals) were off on average by 0.32 eV (28.4%) in 55 shifts of atoms at interfaces or defects (with the right sign in 50 of the 51 of 0.3 eV or more), 0.33 eV (12.1%) in 16 shifts between layers (with the right sign in 16 of the 16 of 0.3 eV or more) and 0.42 eV (42% of a typical shift of 1 eV) in 38 lines counted from another element's or from a metal's Fermi level. Our marks are 25% with nine right signs in ten for each of the first two groups, and 0.5 eV for the third. By those, the first misses. Without GeO₂'s values, whose miss led us to change Ge's PAW file, the first group was 0.29 eV (26.6%) off, and the first misses. 49 more measured values have no calculated one. A measured peak's assignment to a bonding is itself often inferred, and some were measured on another shell, as Ga's and Ge's 3d. As a test of the frozen core, HSE06's shifts between gas molecules were set against all-electron ΔSCF in PySCF: Zr 3d was, in one shift, 0.09 eV (4%) too large. In r²SCAN, a cell of twice the area moved six shifts in three clean stacks by up to 0.04 eV (4% of a shift of 1 eV), and a 4 × 4 mesh of k-points by up to 0.01. A shift between two layers includes this model's interface dipole. Its error can only be judged from the band offsets, which have the functional's own error too.", "conventions": "A shift is positive where the binding energy is higher, and counts from a layer's mean line in the clean stack: Zr 3d from that of the orthorhombic Hf₀.₅Zr₀.₅O₂. A mean line is that of the layer's regular inner atoms, with their mean initial state and the mean screening of up to three of them. A shift's initial-state part is that of the core's Kohn–Sham level in the ground state, and its final-state part is the rest, which comes from how the hole is screened. Each binding energy is calculated as a difference from the same line in a gas. A shift uses no measured value. The valence edge of orthorhombic Hf₀.₅Zr₀.₅O₂ is its bulk's, at the layer's middle in the clean stack, in each functional's own bands, and a crystal's includes spin–orbit coupling. Its distance from this cell's last filled level is our DFT code's, with r²SCAN's for PBEsol. A measurement from the Fermi level is higher by that level's height over the edge. An IAO charge is an atom's charge in our DFT code's intrinsic atomic orbitals, in HSE06, without the hole. Atoms keep their numbers in the clean stack. A depth counts from the plane that divides two layers, which an interface's own atoms can lie on either side of. Interface 1 is orthorhombic Hf₀.₅Zr₀.₅O₂(100) under amorphous Al₂O₃. Interface 2 is orthorhombic Hf₀.₅Zr₀.₅O₂(100) over amorphous Al₂O₃.", "mean_lines": [{"line": "Zr 3d", "layer": "orthorhombic Hf₀.₅Zr₀.₅O₂", "inner_atoms": 15, "of_which_a_hole_counts_in_the_mean": 3, "shift_eV": "the zero", "Zr 3d binding energy from the valence edge of orthorhombic Hf₀.₅Zr₀.₅O₂, less that of gaseous ZrF₄ from the vacuum, eV": {"HSE06": -11.95, "r²SCAN": -11.12, "PBEsol": -10.84}, "standard_deviation_of_their_initial_state_shifts_in_PBEsol_eV": 0.11, "slope_of_the_layer's_initial_state_shifts_along_z_in_PBEsol_eV_per_nm": 0.2, "part of the line that is screening by the other layers, in the continuum model, eV": 0.04}], "atoms_with_a_hole": [{"atom": "Zr35", "place": "4.1 Å into the orthorhombic Hf₀.₅Zr₀.₅O₂ from interface 1", "bonds_angstrom": {"O100": 2.056, "O86": 2.099, "O102": 2.124, "O72": 2.126, "O58": 2.144, "O66": 2.286, "O119": 2.337}, "iao_charge": 1.62, "Zr 3d shift, eV": {"HSE06": 0.18, "r²SCAN": 0.17, "PBEsol": 0.16}, "parts_of_PBEsol's_shift_eV": {"initial_state": 0.16, "final_state": 0.0}}, {"atom": "Zr44", "place": "1.6 Å into the orthorhombic Hf₀.₅Zr₀.₅O₂ from interface 1", "bonds_angstrom": {"O125": 2.013, "O138": 2.015, "O278": 2.045, "O102": 2.106, "O96": 2.11, "O119": 2.159}, "iao_charge": 1.59, "Zr 3d shift, eV": {"HSE06": -0.2}, "parts_of_PBEsol's_shift_eV": {"initial_state": -0.37, "final_state": 0.18}}, {"atom": "Zr4", "place": "1.1 Å into the orthorhombic Hf₀.₅Zr₀.₅O₂ from interface 2", "bonds_angstrom": {"O126": 1.992, "O216": 2.07, "O118": 2.078, "O273": 2.09, "O225": 2.308, "O105": 2.44, "O281": 2.529}, "iao_charge": 1.66, "Zr 3d shift, eV": {"HSE06": -0.06, "r²SCAN": -0.06, "PBEsol": -0.06}, "parts_of_PBEsol's_shift_eV": {"initial_state": -0.14, "final_state": 0.08}}, {"atom": "Zr24", "place": "6.4 Å into the orthorhombic Hf₀.₅Zr₀.₅O₂ from interface 2", "bonds_angstrom": {"O55": 2.039, "O66": 2.107, "O59": 2.116, "O64": 2.119, "O87": 2.177, "O71": 2.266, "O72": 2.332}, "iao_charge": 1.62, "Zr 3d shift, eV": {"HSE06": 0.03, "r²SCAN": 0.03, "PBEsol": 0.03}, "parts_of_PBEsol's_shift_eV": {"initial_state": 0.03, "final_state": 0.0}}, {"atom": "Zr23", "place": "6.4 Å into the orthorhombic Hf₀.₅Zr₀.₅O₂ from interface 2", "bonds_angstrom": {"O60": 2.038, "O63": 2.1, "O84": 2.112, "O56": 2.141, "O67": 2.142, "O80": 2.282, "O73": 2.286}, "iao_charge": 1.61, "Zr 3d shift, eV": {"HSE06": -0.1, "r²SCAN": -0.09, "PBEsol": -0.09}, "parts_of_PBEsol's_shift_eV": {"initial_state": -0.08, "final_state": -0.01}}], "agreement_of_the_functionals_on_those_shifts": {"margin": 0.1, "all methods": {"on_each_atom's_sign": {"agree": 2, "disagree": 0, "too_close_to_tell": 3}, "on_each_pair's_order": {"agree": 7, "disagree": 0, "too_close_to_tell": 3}}, "r²SCAN against HSE06": {"on_each_atom's_sign": {"agree": 2, "disagree": 0, "too_close_to_tell": 3}, "on_each_pair's_order": {"agree": 7, "disagree": 0, "too_close_to_tell": 3}, "mean_difference": 0.002, "mean_absolute_difference_as_percent_of_the_mean_size": 5.3, "mean_absolute_difference_in_changes_between_atoms_as_percent_of_their_mean_size": 5.6}, "PBEsol against HSE06": {"on_each_atom's_sign": {"agree": 2, "disagree": 0, "too_close_to_tell": 3}, "on_each_pair's_order": {"agree": 7, "disagree": 0, "too_close_to_tell": 3}, "mean_difference": 0.0, "mean_absolute_difference_as_percent_of_the_mean_size": 7.0, "mean_absolute_difference_in_changes_between_atoms_as_percent_of_their_mean_size": 7.9}}, "PBEsol's initial-state shifts of all the Zr atoms, with no hole": [{"layer": "orthorhombic Hf₀.₅Zr₀.₅O₂", "bonded_to": "six O", "atoms": 1, "mean_eV": -0.37}, {"layer": "orthorhombic Hf₀.₅Zr₀.₅O₂", "bonded_to": "seven O", "atoms": 24, "mean_eV": -0.05, "range_eV": [-0.55, 0.26]}], "median minutes for one hole on 32 CPUs, with each functional starting from the last one's orbitals": {"PBEsol": 6.3, "r²SCAN": 6.0, "HSE06": 48.4}, "run_times": ["single points of the ground state in VASP, in PBEsol, then r²SCAN, then HSE06 (285 atoms): 3,722 s on 32 vCPUs (AMD EPYC).", "single points with a core hole in VASP, in PBEsol, then r²SCAN, then HSE06, 5 runs (285 atoms): 2,631 to 4,410 s each on 32 vCPUs (AMD EPYC, Intel Xeon)."]}